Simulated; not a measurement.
{"title": "Diffusion of Ti through TaSi₂, as an interstitial", "series": ["Guests in TaSi₂, between the sites", "Ti in silicides, between the sites"], "method": "Plane-wave PAW DFT in our DFT code, in a neutral periodic cell of the ideal crystal, of fixed size, at 0 K, with no zero-point energy or spin–orbit coupling. The learned potential PET-OMat-S 1.0 proposed starting structures, and gives none of the values. r²SCAN relaxed them with quicker settings: a 2×2×2 k-mesh, a smearing of 0.2 eV, coarser grids, larger cores for a host's late metals, and plane waves that fade out around 390 eV. r²SCAN's energies are single points at those structures, on a 5×5×5 mesh (interpolated from a coarser one) with that cutoff at 390 eV and a search for lower electronic and magnetic states, and are extrapolated from a smearing of 0.1 eV to none. PBEsol, RPBE and optB86b-vdW gave single points on the coarse mesh, with spin only where r²SCAN has moments and with those structures stretched to each one's own lattice, and take r²SCAN's correction for the mesh. Tantalum has 13 valence electrons.", "search": "The potential found 16 forms and tried 62 paths between them. r²SCAN then made 23 relaxations, screened the saddles that could matter by single points, and made 11 climbing-image elastic bands, from bent starts. No saddle's vibrations were calculated. The search lets the guest push out a host atom that stays near, but adds no other defect to the ideal crystal. This is diffusion through the perfect lattice, while in a real film grain boundaries are often much faster.", "definitions": "The migration barrier is the highest saddle of the lowest path found on which the guest can travel without end, over the defect's lowest form. The highest saddle over the guest's own element is the solution energy plus the barrier. The guest comes from hexagonal close-packed Ti. A relaxation volume is by how much the defect would swell the crystal at a fixed shape (which the bulk modulus also assumes), and directions are on the conventional cell's three axes.", "known_errors": "Interstitials' barriers in compounds haven't been checked against measurements. In tests, a final mesh 1.6 times as dense moved 9 barriers by 0.01 eV on average (0.4% of their size, and 0.03 eV at most), and 21 vacancies' formation energies by 0.03 eV on average (1.4% of their size, and 0.13 eV at most). Cells of twice the size moved 14 barriers by 0.09 eV on average (3.0% of their size, and 0.39 eV at most), and 12 vacancies' formation energies by 0.07 eV on average (2.3% of their size, and 0.29 eV at most). VASP in our DFT code's place moved 7 barriers by 0.01 eV on average (0.3% of their size, and 0.02 eV at most), and 4 vacancies' formation energies by 0.01 eV on average (0.3% of their size, and 0.02 eV at most). The search can miss a lower path or form. Of 53 routes that a test searched again, twice as hard and with other potentials, 4 ended with a saddle or a resting form over 0.1 eV lower, and 2 with one that much higher, by up to 23% of the barrier. ", "host": {"name": "TaSi₂", "structure": "CrSi₂ type", "space_group": "P6_222 (180)", "r²SCAN lattice constants, Å": [4.777, 4.777, 6.556], "r²SCAN bulk modulus, GPa": 196, "supercell": "162 sites, at least 13.11 Å from their images", "formation energy, eV per atom": {"r²SCAN": -0.46, "PBEsol": -0.58, "RPBE": -0.44, "optB86b-vdW": -0.45}, "r²SCAN mean Bader charges, e": {"Ta": 0.94, "Si": -0.47}, "r²SCAN chemical potentials, in eV from the pure elements'": {"Ta-rich": {"Ta": 0.0, "Si": -0.69}, "Si-rich": {"Ta": -1.38, "Si": 0.0}}}, "values": {"migration barrier, eV": {"r²SCAN": 0.61, "PBEsol": 0.53, "RPBE": 0.51, "optB86b-vdW": 0.54}, "solution energy, eV": {"r²SCAN": 4.57, "PBEsol": 4.58, "RPBE": 4.45, "optB86b-vdW": 4.37}, "highest saddle over the guest's own element, eV": {"r²SCAN": 5.17, "PBEsol": 5.11, "RPBE": 4.95, "optB86b-vdW": 4.91}, "directions": "That barrier is for travel along [0 0 1] or any equivalent.", "migration barrier in all three dimensions, eV": {"r²SCAN": 0.73, "PBEsol": 0.61, "RPBE": 0.52, "optB86b-vdW": 0.54}, "agreement": "r²SCAN, PBEsol, RPBE and optB86b-vdW put the migration barrier from 0.51 to 0.61 eV, a spread of 16% of r²SCAN's value."}, "rates": {"about": "Each is log₁₀ of a rate in s⁻¹, as ν exp(−E/kT) with that functional's energy. ν is 3.9 THz, the frequency in a sine-shaped well of the limiting hop's r²SCAN height, length and mass. That leaves out the entropy and the number of equivalent hops, which can add two or more decades, and an error of 0.1 eV is 0.75 decades at 400 °C.", "one interstitial's passages over the highest saddle": {"100 °C": {"r²SCAN": 4.4, "PBEsol": 5.5, "RPBE": 5.8, "optB86b-vdW": 5.3}, "400 °C": {"r²SCAN": 8.1, "PBEsol": 8.6, "RPBE": 8.8, "optB86b-vdW": 8.5}, "800 °C": {"r²SCAN": 9.7, "PBEsol": 10.1, "RPBE": 10.2, "optB86b-vdW": 10.0}}}, "the lowest form, in r²SCAN": {"form": "The guest lies off the sites, 1.28 Å from the nearest. Empty or shared sites: Si (1.3 Å from the guest), Si (1.3 Å from the guest). An atom of Si (2.3 Å from the guest) lies off the sites, 2.27 Å from an atom of Si. An atom of Si (2.3 Å from the guest) lies off the sites, 2.27 Å from an atom of Si.", "guest's nearest atoms' distances, Å": {"Si": [2.29, 2.29, 2.68, 2.68, 2.7, 2.7], "Ta": [2.55, 2.55]}, "guest's Bader charge, e": 0.91, "guest's Bader volume, Å³": 9.9, "guest's moment, μB": 0.0, "relaxation volume, Å³": 20.8, "atoms around the guest (x y z from it, Å)": "Si -1.33 0.86 -1.66; Si 1.41 -0.72 1.66; Ta -1.92 1.24 1.14; Ta 2.04 -1.04 -1.14; Si -0.58 -2.37 -1.11; Si -1.76 -1.69 1.11; Si 1.77 1.71 -1.11; Si 0.59 2.39 1.11; Ta -3.00 -0.95 -1.09; Ta 0.68 -3.07 1.09; Ta -0.56 3.18 -1.10; Ta 3.03 1.11 1.10; Ta -0.54 -0.94 -3.28; Ta -0.55 -0.94 3.28"}, "the highest saddle, in r²SCAN": {"on a hop in which": "the guest moves 1.67 Å, an atom of Si moves 1.05 Å and an atom of Si moves 1.01 Å", "guest's nearest atoms' distances, Å": {"Si": [2.31, 2.41, 2.55, 2.76, 2.83], "Ta": [2.56, 2.68, 2.85, 2.91]}, "guest's moment, μB": 0.0, "relaxation volume, Å³": 21.2, "atoms around the guest (x y z from it, Å)": "Si -1.62 0.74 -1.47; Si 0.96 -0.74 2.08; Si 2.07 1.45 -0.35; Ta 2.13 -1.40 -0.28; Ta -1.62 0.76 1.99; Si -0.43 -2.71 -0.32; Si 0.76 2.00 1.85; Ta -0.40 2.80 -0.38; Ta -0.38 -1.33 -2.56; Si 0.04 1.43 -2.72; Ta -2.79 -1.28 -0.36; Si -1.54 -2.01 1.86; Si 2.00 0.02 -2.47; Si -3.08 1.51 0.00"}, "path": {"about": "Energies here are r²SCAN's with the quicker settings, over form A, which is the lowest with the final ones. These hops can be repeated without end, and each round advances the guest by 2.19 Å along [0 0 1] on average.", "forms": {"A": {"energy, eV": 0.0, "form": "The guest lies off the sites, 1.28 Å from the nearest. Empty or shared sites: Si (1.3 Å from the guest), Si (1.3 Å from the guest). An atom of Si (2.3 Å from the guest) lies off the sites, 2.27 Å from an atom of Si. An atom of Si (2.3 Å from the guest) lies off the sites, 2.27 Å from an atom of Si."}, "B": {"energy, eV": 0.32, "form": "The guest lies off the sites, 1.31 Å from the nearest. Empty or shared sites: Si (1.3 Å from the guest), Si (1.3 Å from the guest). An atom of Si lies off the sites, 2.18 Å from the guest. An atom of Si lies off the sites, 2.18 Å from the guest."}, "C": {"energy, eV": 0.29, "form": "The guest lies off the sites, 1.31 Å from the nearest. Empty or shared sites: Si (1.3 Å from the guest), Si (1.3 Å from the guest). An atom of Si lies off the sites, 2.2 Å from the guest. An atom of Si lies off the sites, 2.2 Å from the guest."}}, "hops": [{"from": "A", "to": "B", "in which": "the guest moves 1.67 Å, an atom of Si moves 1.05 Å and an atom of Si moves 1.01 Å", "top, eV": 0.61}, {"from": "B", "to": "C", "in which": "an atom of Si moves 1.27 Å", "top, eV": 0.35}, {"from": "C", "to": "B", "in which": "an atom of Si moves 1.27 Å", "top, eV": 0.35}, {"from": "B", "to": "A", "in which": "the guest moves 1.67 Å, an atom of Si moves 1.05 Å and an atom of Si moves 1.01 Å", "top, eV": 0.61}]}, "run_times": ["r²SCAN relaxation of the perfect supercell, in our DFT code (162 atoms): 145 s on 16 vCPUs (AMD EPYC).", "r²SCAN single points at the full cutoff, on the fine mesh with a search for lower electronic states, and on the coarse mesh, in our DFT code, 6 runs (162 to 163 atoms): 343 to 703 s each on 32 vCPUs (AMD EPYC, Intel Xeon).", "single points in PBEsol, RPBE, optB86b-vdW, in our DFT code, 2 runs (162 to 163 atoms): 196 to 1,700 s each on 8 vCPUs (AMD EPYC, Intel Xeon).", "relaxations of a reference crystal or molecule in each functional, in our DFT code, 8 runs (1 to 9 atoms): 5 to 43 s each on 8 vCPUs (AMD EPYC).", "a search for forms and paths with the learned potential PET-OMat-S 1.0, which only proposes structures (163 atoms): 838 s on 8 vCPUs (AMD EPYC).", "a stretch of the search for the lowest path, which is many r²SCAN relaxations and elastic bands, in our DFT code, 6 runs (163 atoms): 1,692 to 3,343 s each on 16 vCPUs (AMD EPYC, Intel Xeon)."]}